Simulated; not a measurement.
{"film": "amorphous In–Ga–Zn oxide (In:Ga:Zn = 5:1:6)", "defect": "an added H₂ molecule", "series": "H₂ molecules in amorphous In–Ga–Zn oxide (In:Ga:Zn = 5:1:6), from site to site", "method": "Plane-wave PAW DFT in our DFT code, at the one k-point (¼, ¼, ¼) and at the film's own fixed lattice. r²SCAN found the structures, with the middle of a smooth cutoff at 330 eV in the searches and then at 540 eV. HSE06, DD-PBE0 and HISS are single points at those structures, at 510 eV. DD-PBE0 has 1/ε∞ = 0.256 of exact exchange, by the film's calculated ε∞, and HISS is a double range-separated hybrid. An even number of electrons was relaxed without spin, and then tested for a lower magnetic state in r²SCAN, but in the hybrids only at saddles with a narrow gap. \"HSE06, relaxed\" is no single point, but has each structure converged again in HSE06. At each charge DFT relaxed starting structures about the site, and for a full shell that stayed there a learned potential proposed more. The lowest form at the site was taken, which needn't be the lowest in the cell. Where hops were searched, it then settled, step by step, into any lower minimum that it reaches with its electrons kept, either over less than 0.2 eV or, if that minimum is no hop away, by a way no higher than its lowest hop. Values are for the settled form unless they say otherwise. Only intact H₂ was searched, and a split pair may lie lower. Its turning is treated as a harmonic vibration, which is crude in a wide void. A hop moves an O or H by over 1.5 Å to another site, or changes what an H is bonded to. It keeps any trapped electrons at every minimum and saddle on its way, and in r²SCAN has a barrier back of at least 0.15 eV. Its barrier is r²SCAN's highest saddle over the start, with no zero-point energy or correction for images. Where it has several, those within 0.1 eV of that one were tested too, and some lower ones, as where its prefactor is large. Its rate adds the waiting time over any of them that lengthens the wait by a quarter or more in some method. An untested one may still be the slowest. A rate is along that one way, and counts no time in any minimum but the start. A hop's end may fall further. A single hop may be undone, so these aren't the activation energies of diffusion. Climbing-image nudged elastic bands (NEBs) ran towards the likeliest neighbouring minima. A saddle was sought at each hump, and any that converged was relaxed down both sides, until saddles, or NEBs with no hump, joined the two ends, or a few rounds had run. The lowest hops found are given, with each sort of end in turn. Rates are from harmonic transition-state theory with quantum modes and no thermal expansion, times Skodje and Truhlar's tunnelling factor for a parabolic barrier. A prefactor is one saddle's rate divided by exp(−barrier/kT), so it includes the zero-point energy, which the barrier leaves out. Every method's rate has r²SCAN's prefactor, in which any other mode within 15 cm⁻¹ of zero counts as 15. The modes are the whole cell's, at the lower cutoff. Structures and charges are r²SCAN's. In, Ga and Zn count as bonded to O within 2.65, 2.35 and 2.5 Å, and to H within 2.45, 2.2 and 2.25. A bond to O is broken or made if it passes that by 0.15 Å on both sides. Coordinates are in Å from the O, the vacant site, the H or the middle of two H.", "film's_making": "The film is modelled by 7 cubic, periodic and stoichiometric cells of 162 atoms, with no surface and no hydrogen of their own. A learned potential cooled each from a melt, at 10 K/ps from 1,900 to 700 K, at no pressure. 1 more of this film's cells was dropped for beginning to crystallise. r²SCAN relaxed the cells to zero pressure, though a cube keeps a shear stress of about 1 GPa, and aged them: it put a vacancy (neutral, and +2) or a proton at each O, or a hydride beside each metal atom, relaxed, undid that and relaxed again, and kept any form that was over 0.04 eV lower with no O–O or metal–metal bond. A wider search can still find lower ones. A sputtered or ALD film isn't made so, and its structure may differ.", "known_errors": "At 34 sites r²SCAN's search was repeated with twice the effort and another seed. Of their 50 lowest barriers, 37 stayed within 0.05 eV. The rest moved by a median of 24%, and three several-fold, mostly as the defect began in another form. At the full cutoff and with opposite finite differences, 12 hops' r²SCAN prefactors moved by 0.08 of a decade (root mean square; 20%), but the harmonic approximation itself wasn't tested. Converged again in cells eight times as large, in r²SCAN at the lower cutoff, 61 barriers moved by 0.10 eV (root mean square; 12% of their mean), and most where the defect rearranges the film widely. Nine more had saddles whose filled level lay over r²SCAN's conduction edge or within 0.3 eV of it, and at least four of those ionised. Even with their electrons kept at the defect, the nine fell by 25% on average (17% in HSE06 at those structures), and two by over 75%. At the same structures, 31 r²SCAN barriers differed in VASP by 0.05 eV (root mean square; 6%). Against the RPA at the same structures, 36 barriers of defects with H were on average 12% lower in r²SCAN, and 7 to 8% in HSE06 and DD-PBE0, while HISS's scattered by 12%. For 24 of bare vacancies, the root mean square difference was 5% in HSE06 and DD-PBE0, 10% in r²SCAN and 14% in HISS.", "lab_check": "We found no measured barrier or rate that is known to be this defect's, so these values are unchecked. Models of films' anneals and transistors' drift that were built on like calculations have missed their tests against measurements.", "cell": {"atoms": "In30 Ga6 Zn36 O90", "side_Å": 12.66, "film's_density_g/cm³": 6.14}, "site": "cell 1, site 138, an O that was chosen beside its cell's widest void", "charges": [{"charge": "0", "start": {"hydrogen_is": "H₂", "hydrogen": [{"nearest_O_Å": 2.224, "its_metals": "Zn at 2.21 Å (3 O)", "other_H_Å": 0.752, "Bader_charge_e": -0.02}, {"nearest_O_Å": 2.231, "other_H_Å": 0.752, "Bader_charge_e": 0.0}]}, "search": "33 relaxations at neighbouring places, 33 NEBs and 33 saddles", "hops": [{"hop": "from H₂ to one H on metal and a hydroxyl", "saddles_on_the_way": 1, "H_moves_Å": [0.59, 0.84], "film's_change": {"furthest_move": "O by 0.44 Å"}, "saddle": {"its_unstable_mode_moves_most": "H", "hydrogen": [{"nearest_O_Å": 2.254, "its_metals": "Zn at 1.76 Å (3 O)", "other_H_Å": 0.902, "Bader_charge_e": -0.38}, {"nearest_O_Å": 1.352, "next_O_Å": 2.69, "between_those_O_Å": 2.99, "nearest_O's_metals": "Ga at 1.86 Å (4 O), Zn at 2.00 Å (4 O), In at 2.29 Å (5 O)", "other_H_Å": 0.902, "Bader_charge_e": 0.36}], "atoms_within_3.5_Å_of_the_moving_H_xyz": "H 0.00 0.00 0.00; H -0.47 0.71 0.30; O 0.67 -1.10 -0.42; Zn -1.21 1.99 -0.65; Zn -0.99 -2.21 -0.32; Ga 1.06 -0.56 -2.16; O 0.79 1.28 -2.23; O 2.35 1.22 0.78; In 2.54 -0.86 0.88; O 1.23 -0.80 2.48; O -2.51 -1.15 -0.94; Zn -0.13 -2.11 2.56; In 2.12 2.37 -0.97; O -0.02 2.59 2.17; O -0.40 -1.20 -3.16; O -2.75 1.98 0.50; Zn -2.27 -0.27 -2.62; In -1.92 1.64 2.41", "imaginary_wavenumber_cm⁻¹": 433}, "end": {"hydrogen_is": "one H on metal and a hydroxyl", "hydrogen": [{"nearest_O_Å": 2.322, "its_metals": "Zn at 1.63 Å (3 O)", "other_H_Å": 1.305, "Bader_charge_e": -0.47}, {"nearest_O_Å": 1.021, "next_O_Å": 2.76, "between_those_O_Å": 3.0, "nearest_O's_metals": "Ga at 1.90 Å (4 O), Zn at 2.07 Å (4 O), In at 2.40 Å (5 O)", "other_H_Å": 1.305, "Bader_charge_e": 0.55}]}, "end_over_the_start_eV": {"r²SCAN": 0.01, "HSE06": -0.03, "DD-PBE0": -0.02, "HISS": 0.03, "HSE06, relaxed": -0.02}, "barrier_eV": {"r²SCAN": 0.19, "HSE06": 0.22, "DD-PBE0": 0.22, "HISS": 0.3, "HSE06, relaxed": 0.23}, "barrier's_range_across_methods": {"eV": 0.11, "percent_of_their_mean": 49}, "zero-point_change_eV": -0.03, "rates": {"100 °C": {"prefactor_THz": 6.3, "log10_of_the_rate_per_second": {"r²SCAN": 10.2, "HSE06": 9.9, "DD-PBE0": 9.8, "HISS": 8.7, "HSE06, relaxed": 9.6}, "range_in_decades": 1.5, "H's_rate_over_D's": 1.9}, "250 °C": {"prefactor_THz": 3.9, "log10_of_the_rate_per_second": {"r²SCAN": 10.8, "HSE06": 10.5, "DD-PBE0": 10.4, "HISS": 9.7, "HSE06, relaxed": 10.3}, "range_in_decades": 1.1, "H's_rate_over_D's": 1.8}, "400 °C": {"prefactor_THz": 2.9, "log10_of_the_rate_per_second": {"r²SCAN": 11.0, "HSE06": 10.8, "DD-PBE0": 10.8, "HISS": 10.2, "HSE06, relaxed": 10.7}, "range_in_decades": 0.8, "H's_rate_over_D's": 1.7}}}, {"hop": "from H₂ to one H on metal and a hydroxyl", "saddles_on_the_way": 1, "H_moves_Å": [1.18, 0.35], "film's_change": {"furthest_move": "O by 0.63 Å", "move_over_0.5_Å": "1 O and 1 Zn", "bonds_broken": "2 Zn–O", "bonds_made": "1 Zn–O"}, "saddle": {"its_unstable_mode_moves_most": "H", "hydrogen": [{"nearest_O_Å": 1.366, "next_O_Å": 2.47, "between_those_O_Å": 2.94, "nearest_O's_metals": "In at 2.13 Å (6 O), In at 2.13 Å (5 O), In at 2.42 Å (5 O)", "other_H_Å": 0.916, "Bader_charge_e": 0.36}, {"nearest_O_Å": 2.276, "its_metals": "Zn at 1.74 Å (3 O)", "other_H_Å": 0.916, "Bader_charge_e": -0.36}], "atoms_within_3.5_Å_of_the_moving_H_xyz": "H 0.00 0.00 0.00; H -0.86 -0.22 -0.22; O 1.34 0.18 0.20; Zn -1.80 0.98 -1.07; O -0.71 1.60 1.75; In 1.48 1.43 -1.52; In 1.79 -1.90 0.39; O 0.18 -2.46 -0.98; O 0.52 -1.77 2.00; O 0.24 0.25 -2.78; In 0.41 0.17 2.82; O -0.73 2.60 -1.15; Ga 0.42 -1.61 -2.57; Zn 0.03 3.07 0.61; In -2.62 0.65 1.98; O -3.36 0.94 0.03", "imaginary_wavenumber_cm⁻¹": 624}, "end": {"hydrogen_is": "one H on metal and a hydroxyl", "hydrogen": [{"nearest_O_Å": 0.985, "next_O_Å": 2.33, "between_those_O_Å": 2.95, "nearest_O's_metals": "In at 2.14 Å (6 O), In at 2.19 Å (5 O), In at 2.55 Å (5 O)", "other_H_Å": 1.699, "Bader_charge_e": 0.58}, {"nearest_O_Å": 2.601, "its_metals": "Zn at 1.60 Å (3 O)", "other_H_Å": 1.699, "Bader_charge_e": -0.44}]}, "end_over_the_start_eV": {"r²SCAN": -0.02, "HSE06": -0.04, "DD-PBE0": -0.04, "HISS": 0.01, "HSE06, relaxed": -0.01}, "barrier_eV": {"r²SCAN": 0.35, "HSE06": 0.41, "DD-PBE0": 0.41, "HISS": 0.51, "HSE06, relaxed": 0.43}, "barrier's_range_across_methods": {"eV": 0.16, "percent_of_their_mean": 37}, "zero-point_change_eV": -0.03, "rates": {"100 °C": {"prefactor_THz": 3.2, "log10_of_the_rate_per_second": {"r²SCAN": 7.8, "HSE06": 7.0, "DD-PBE0": 6.9, "HISS": 5.7, "HSE06, relaxed": 6.7}, "range_in_decades": 2.1, "H's_rate_over_D's": 2.1}, "250 °C": {"prefactor_THz": 1.8, "log10_of_the_rate_per_second": {"r²SCAN": 8.9, "HSE06": 8.3, "DD-PBE0": 8.3, "HISS": 7.4, "HSE06, relaxed": 8.1}, "range_in_decades": 1.5, "H's_rate_over_D's": 2.0}, "400 °C": {"prefactor_THz": 1.3, "log10_of_the_rate_per_second": {"r²SCAN": 9.5, "HSE06": 9.1, "DD-PBE0": 9.0, "HISS": 8.3, "HSE06, relaxed": 8.9}, "range_in_decades": 1.2, "H's_rate_over_D's": 1.9}}}, {"hop": "H₂ moves to another place", "saddles_on_the_way": 1, "H_moves_Å": [5.29, 5.26], "film's_change": {"furthest_move": "O by 0.37 Å"}, "saddle": {"its_unstable_mode_moves_most": "H", "hydrogen": [{"nearest_O_Å": 1.778, "its_metals": "Zn at 2.22 Å (4 O), In at 2.40 Å (5 O)", "other_H_Å": 0.757, "Bader_charge_e": 0.09}, {"nearest_O_Å": 1.94, "its_metals": "In at 2.06 Å (5 O)", "other_H_Å": 0.757, "Bader_charge_e": -0.13}], "atoms_within_3.5_Å_of_the_moving_H_xyz": "H 0.00 0.00 0.00; H -0.16 0.56 0.48; O 0.54 -1.48 -1.13; In 1.93 -0.62 0.36; Ga -0.86 -0.65 -2.02; O -1.46 1.43 1.33; Zn -2.45 -0.09 0.69; O -0.75 1.18 -2.19; O -2.29 -1.05 -0.96; O 2.45 0.66 -1.13; O 1.84 1.18 1.80; Zn 0.05 1.35 2.55; Zn 1.21 1.81 -2.05; In -1.81 2.45 -0.46; O 1.83 -1.53 2.21; Ga 0.48 -3.28 -0.66"}, "end": {"hydrogen_is": "H₂", "hydrogen": [{"nearest_O_Å": 1.811, "its_metals": "Zn at 2.01 Å (4 O)", "other_H_Å": 0.769, "Bader_charge_e": 0.11}, {"nearest_O_Å": 2.265, "its_metals": "Zn at 1.99 Å (4 O)", "other_H_Å": 0.769, "Bader_charge_e": -0.12}]}, "end_over_the_start_eV": {"r²SCAN": 0.25, "HSE06": 0.16, "DD-PBE0": 0.16, "HISS": 0.08, "HSE06, relaxed": 0.18}, "barrier_eV": {"r²SCAN": 1.47, "HSE06": 1.37, "DD-PBE0": 1.37, "HISS": 1.33, "HSE06, relaxed": 1.34}, "barrier's_range_across_methods": {"eV": 0.14, "percent_of_their_mean": 10}, "notes": ["It has no rates, as the start or the saddle has another imaginary mode, or the saddle none."]}]}], "note_on_the_runs": "A run of rough relaxations has up to four, with the time of all and the steps of the longest.", "run_times": ["rough r²SCAN relaxations of a search, in our DFT code, 9 runs (164 atoms): 155 to 585 s each on 8 vCPUs (AMD EPYC).", "rough r²SCAN bands, with their saddles and descents, in our DFT code, 33 runs (164 atoms): 96 to 2,098 s each on 8 vCPUs (AMD EPYC).", "r²SCAN saddle search and single point, in our DFT code, 3 runs (164 atoms): 281 to 345 s each on 8 vCPUs (AMD EPYC).", "single points in HSE06, DD-PBE0, HISS, with the search for lower states, in our DFT code, 6 runs (164 atoms): 35 to 76 s each on one H200.", "HSE06 saddle search and single point, in our DFT code, 3 runs (164 atoms): 29 to 46 s each on one H200.", "r²SCAN relaxation and single point, in our DFT code, 3 runs (164 atoms): 230 to 318 s each on 8 vCPUs (AMD EPYC).", "HSE06 relaxation and single point, in our DFT code, 3 runs (164 atoms): 26 to 35 s each on one H200.", "the whole cell's rough r²SCAN force constants, by finite differences, in our DFT code, 4 runs (164 atoms): 155 to 196 s each on one H200."]}